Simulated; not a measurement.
{"subject": "Segregation of Si to the Σ5 (210)[001] symmetric tilt boundary of Al (fcc)", "series": ["Guests at the Σ5 (210)[001] symmetric tilt boundary of Al (fcc), in which the guest changes", "Si at the grain boundaries of Al (fcc), in which the boundary changes", "Si at the Σ5 (210)[001] symmetric tilt boundary of fcc metals, in which the host changes"], "method": "Plane-wave PAW r²SCAN, at a cutoff of 300 eV, with no spin–orbit coupling, zero-point energy or entropy. The periodic cell has 160 sites and one guest for every 0.89 nm² of the boundary, 8.9 Å from its images. Its size is fixed, and its second boundary, whose atoms are held, is 14.8 Å away. The learned potential PET-MAD proposed forms at the boundary from 48 starts. r²SCAN relaxed 7 of those forms, mostly the likeliest to be lowest. The perfect crystal, in a cell of 256 sites, was searched likewise. The starts had the guest both on sites and in holes, and an atom that it replaces goes to the perfect crystal. A guest beside a vacancy wasn't tried, and a large one may lie lower there. Relaxations ran to 0.015 eV/Å, looser than the program's default, on 4 k-points with a Gaussian smearing of 0.25 eV. Each energy is a single point on 21 k-points, at a smearing of 0.15 eV, with a search for lower electronic states, extrapolated to no smearing. In those the program solves a few k-points and interpolates to the rest, which isn't its default, and the search's trials take a coarser mesh. The other cells' meshes are about as dense. The other methods are such single points on r²SCAN's lowest structures, scaled to their own volume of Al: PBEsol (300 eV, lengths × 1.0048) and RPBE (300 eV, lengths × 1.0177). Neighbours are an element's atoms up to 1.25 times as far as its nearest. A Bader charge is left out where the program warned that the basins are ill-defined. A segregation energy is a form's energy less that of the guest's lowest form in the perfect crystal, so a negative one means that the boundary binds it. Whether the guest would dissolve or precipitate isn't tested.", "known_errors": "In our tests on 14 cases in metals, twice the area moved the lowest segregation energy by 0.04 eV on average (6% of the mean size, and at most 0.20 eV), and the change in the work of separation by 0.05 eV on average (5% of the mean size, and at most 0.39 eV). Harder searches on other potentials found a form over 0.05 eV lower, in the bulk or at the boundary, in none of 40 random cases, and on the faces in 1 of 40.", "lab_check": "This sort missed its lab check, of segregation energies in metals. Differences between guests' enthalpies in one metal were off by 0.43 eV, or 139% of their measured size. The median of three of our higher-energy boundaries stood for a polycrystal. Ours is the lowest site's energy at 0 K, while a measurement is made hot, and averages over many sites.", "clean_boundary": {"method": "r²SCAN", "crystal": "fcc", "sigma": 5, "disorientation_deg": 36.87, "energy_J_m2": 0.65, "excess_volume_A": 0.49, "work_of_separation_J_m2": 1.67, "roomiest_hole_radius_A": 2.34, "roomiest_hole_radius_in_the_bulk_A": 2.0, "repeat_in_coincidence_cells": 1, "found_by": "A search of 1,592 trials on interatomic potentials, ranked by the learned PET-MAD, varied the grains' slide, the boundary's number of atoms and its repeat, at the crystal's composition. r²SCAN relaxed the lowest candidates, and this is the lowest of those that ended soundly, or the simplest that ties with it."}, "in_the_perfect_crystal": [{"form": "in place of Al", "r²SCAN": {"site_without_the_guest": {"neighbours": "12 Al at a mean 2.82 Å", "Voronoi_volume_A3": 15.9}, "guest_to_neighbours_A": {"Al": [2.81, 2.81, 2.81, 2.81, 2.81, 2.81, 2.81, 2.81, 2.81, 2.81, 2.81, 2.81]}, "guest_Voronoi_volume_A3": 15.7, "largest_move_of_the_host_A": 0.02, "guest_Bader_charge_e": -1.62}}], "at_the_boundary": [{"form": "in place of Al, 1.3 Å from the plane", "such_places_per_nm2": 11.21, "r²SCAN": {"site_without_the_guest": {"neighbours": "10 Al at a mean 2.80 Å", "Voronoi_volume_A3": 16.9}, "guest_to_neighbours_A": {"Al": [2.49, 2.65, 2.66, 2.67, 2.68, 2.72, 2.73, 3.02, 3.03, 3.09]}, "guest_Voronoi_volume_A3": 16.2, "largest_move_of_the_host_A": 0.13, "guest_Bader_charge_e": -2.19, "segregation_energy_eV": -0.34}}, {"form": "interstitial, on the plane", "such_places_per_nm2": 5.61, "r²SCAN": {"nearest_site_of_the_clean_cell_A": 2.24, "guest_to_neighbours_A": {"Al": [2.46, 2.46, 2.58, 2.59, 2.59, 2.59, 2.68, 2.83, 2.83]}, "guest_Voronoi_volume_A3": 14.1, "largest_move_of_the_host_A": 0.24, "guest_Bader_charge_e": -2.88, "segregation_energy_eV": -0.31}}, {"form": "in place of Al, 2.0 Å from the plane", "such_places_per_nm2": 11.21, "r²SCAN": {"site_without_the_guest": {"neighbours": "11 Al at a mean 2.85 Å", "Voronoi_volume_A3": 17.5}, "guest_to_neighbours_A": {"Al": [2.71, 2.71, 2.72, 2.77, 2.77, 2.78, 2.83, 2.84, 2.89, 2.96, 2.98]}, "guest_Voronoi_volume_A3": 16.8, "largest_move_of_the_host_A": 0.1, "segregation_energy_eV": -0.14}}, {"form": "in place of Al, 2.9 Å from the plane", "such_places_per_nm2": 11.21, "r²SCAN": {"site_without_the_guest": {"neighbours": "12 Al at a mean 2.84 Å", "Voronoi_volume_A3": 16.1}, "guest_to_neighbours_A": {"Al": [2.69, 2.69, 2.75, 2.76, 2.76, 2.77, 2.83, 2.83, 2.83, 2.84, 2.91, 3.17]}, "guest_Voronoi_volume_A3": 15.7, "largest_move_of_the_host_A": 0.12, "segregation_energy_eV": -0.03}}, {"form": "in place of Al, 3.8 Å from the plane (the tightest site)", "such_places_per_nm2": 11.21, "r²SCAN": {"site_without_the_guest": {"neighbours": "12 Al at a mean 2.82 Å", "Voronoi_volume_A3": 15.9}, "guest_to_neighbours_A": {"Al": [2.71, 2.76, 2.77, 2.77, 2.78, 2.78, 2.78, 2.82, 2.87, 2.88, 2.9, 2.9]}, "guest_Voronoi_volume_A3": 15.6, "largest_move_of_the_host_A": 0.05, "segregation_energy_eV": -0.02}}, {"form": "on a site of Al, whose atom it has pushed into a hole, 2.0 Å from the plane", "such_places_per_nm2": 11.21, "r²SCAN": {"site_without_the_guest": {"neighbours": "11 Al at a mean 2.85 Å", "Voronoi_volume_A3": 17.5}, "guest_off_that_site_A": 0.43, "guest_to_neighbours_A": {"Al": [2.46, 2.59, 2.65, 2.66, 2.68, 2.68, 2.7, 2.83]}, "guest_Voronoi_volume_A3": 15.5, "largest_move_of_the_host_but_for_the_pushed_atom_A": 0.25, "segregation_energy_eV": 0.04}}, {"form": "in place of Al, on the plane (the roomiest site)", "such_places_per_nm2": 5.61, "r²SCAN": {"site_without_the_guest": {"neighbours": "12 Al at a mean 2.97 Å", "Voronoi_volume_A3": 19.2}, "guest_off_that_site_A": 0.35, "guest_to_neighbours_A": {"Al": [2.69, 2.7, 2.77, 2.79, 2.81, 2.84, 3.12, 3.15, 3.18, 3.21, 3.23, 3.25]}, "guest_Voronoi_volume_A3": 18.8, "largest_move_of_the_host_A": 0.09, "segregation_energy_eV": 0.05}}], "lowest_form": {"segregation_energy_eV": {"r²SCAN": -0.34, "PBEsol": -0.26, "RPBE": -0.26}, "agreement": "The methods agree on the sign. In r²SCAN, PBEsol and RPBE the boundary binds the guest. They span 0.08 eV, or 24% of the largest."}, "cohesion": {"method": "The cell is parted at the weakest cut that was found for the clean boundary (others may be as weak) by 13 Å of vacuum, with a dipole correction, and relaxed. The change in the work of separation is the guest's energy on the faces less that in its lowest form at the boundary (Rice and Wang's measure), so a positive one strengthens it and a negative one embrittles it. This is ideal brittle parting, with no plasticity, and it matters only as far as the guest gathers there. r²SCAN relaxed 3 of the potential's forms on the faces.", "lab_check": "This sort passed its lab check, of the sign of a guest's effect on cohesion in metals. Most of those measurements are loose, and the size of the change is unchecked.", "with_the_guest_in_its_lowest_form_on_or_just_under_either_face": {"form": "in place of Al, 0.2 Å beneath the outermost plane of a face", "r²SCAN": {"site_without_the_guest": {"neighbours": "6 Al at a mean 2.77 Å"}, "guest_to_neighbours_A": {"Al": [2.56, 2.65, 2.65, 2.69, 2.7, 2.7]}, "largest_move_of_the_host_A": 0.11, "guest_Bader_charge_e": -1.98, "change_in_work_function_eV": 0.05, "segregation_energy_eV": -0.58}, "change_in_work_of_separation_eV_per_guest": {"r²SCAN": -0.24, "PBEsol": -0.13, "RPBE": -0.2}, "at_this_coverage": {"r²SCAN": {"J_m2": -0.04, "percent_of_the_clean_work": -2.6}}, "agreement": "The methods agree on the sign. In r²SCAN, PBEsol and RPBE it lowers the work of separation of the boundary. They span 0.11 eV, or 46% of the largest."}, "with_the_guest_left_where_that_cut_finds_it": "the same form"}, "structure": {"about": "The lowest form at the boundary, relaxed in r²SCAN, in Å, from the guest outwards. The boundary is normal to z.", "cell": [[9.987, 4.466, 0.0], [0.0, 8.932, 0.0], [0.0, 0.0, 29.565]], "atoms": "Si 0.00 0.00 0.00; Al -0.02 0.10 2.49; Al 1.98 -0.87 -1.54; Al -1.99 -0.88 -1.53; Al -0.01 0.95 -2.49; Al -0.01 -2.62 -0.58; Al 1.95 1.80 -0.56; Al -1.97 1.80 -0.57; Al -2.04 -1.78 1.35; Al 2.04 -1.79 1.35; Al 0.00 2.78 1.37; Al 0.00 -1.75 -3.34; Al -0.01 3.59 -1.55; Al 3.99 0.03 0.07; Al -4.00 0.03 0.07; Al -0.01 -2.57 3.27; Al 1.98 1.87 3.28; Al -1.99 1.87 3.28; Al 1.99 0.04 -4.24; Al -2.00 0.04 -4.24; Al 1.97 -0.81 4.21; Al -1.99 -0.81 4.21; Al 1.99 -3.52 -2.48; Al 1.99 2.72 -3.34; Al -2.00 2.72 -3.33; Al -2.00 -3.51 -2.48; Al 3.99 0.07 2.61; Al 3.98 0.94 -2.49; Al -4.01 0.07 2.61; Al -3.99 0.95 -2.49; Al 3.99 -2.65 -0.62; Al -4.01 -2.65 -0.62; Al -2.00 -4.44 0.08; Al 1.99 4.50 0.08; Al 3.99 2.69 1.34; Al -0.01 0.99 5.15; Al -0.01 1.84 -5.14; Al 3.99 -1.74 -3.34; Al -2.02 -4.38 2.62; Al -3.99 -1.74 -3.35; Al 3.98 3.58 -1.55; Al -0.01 3.66 4.24; Al 1.99 4.55 2.62; Al 3.99 -2.59 3.32; Al -4.01 -2.59 3.32; Al -0.01 -0.83 -6.04; Al 1.99 -2.62 -5.14; Al -2.00 -2.62 -5.14; Al -0.01 -4.43 -4.24; Al -0.01 -1.70 6.02; Al 1.98 -3.46 5.18; Al -2.01 -3.46 5.18; Al 3.98 0.99 5.18; Al -4.00 0.99 5.18; Al 3.99 1.84 -5.14; Al -4.00 1.85 -5.14; Al -3.99 -5.35 -1.55; Al 3.98 3.64 4.25; Al 1.98 2.76 6.03; Al -2.01 2.76 6.03; Al 1.98 0.08 6.92; Al -2.00 0.08 6.93; Al 1.99 0.96 -6.94; Al -2.01 0.96 -6.94; Al 3.99 -0.83 -6.04; Al -4.00 -0.83 -6.04; Al -4.00 -4.42 -4.24; Al 1.99 3.63 -6.04; Al 3.99 4.51 -4.24; Al 3.98 -1.70 6.04; Al -4.00 -1.70 6.04; Al -4.00 -6.24 1.34; Al -0.01 -3.51 -6.93; Al -4.00 -5.29 4.25; Al -0.01 1.87 7.82; Al -0.01 -4.38 6.93; Al 1.99 -1.71 -7.83; Al -2.01 -1.71 -7.83; Al -2.01 -5.30 -6.04; Al -0.01 2.76 -7.83; Al 1.98 -2.59 7.83; Al -2.01 -2.59 7.83; Al -0.02 0.08 -8.74; Al -4.00 -3.51 -6.94; Al -0.01 -0.81 8.72; Al 3.99 1.88 7.83; Al -4.01 1.88 7.83; Al -4.00 -4.38 6.93; Al 3.98 4.55 6.93; Al 3.98 2.76 -7.83; Al 3.98 0.08 -8.74; Al -4.01 0.08 -8.74; Al 3.98 -0.81 8.73; Al -4.01 -0.81 8.73; Al 3.98 5.42 -6.93; Al 1.98 3.66 8.72; Al 1.98 0.98 9.62; Al -2.01 0.98 9.62; Al -0.01 -2.61 -9.59; Al 1.98 1.85 -9.59; Al -2.01 1.85 -9.59; Al -2.01 -4.39 -8.73; Al 1.98 4.55 -8.73; Al -0.01 -3.49 9.62; Al -2.01 -5.28 8.72; Al 3.98 -2.61 -9.59; Al -4.01 -2.61 -9.59; Al -4.01 -6.18 -7.83; Al 1.99 -0.79 -10.53; Al -2.01 -0.79 -10.54; Al 1.98 -1.70 10.52; Al -2.01 -1.69 10.52; Al -0.02 2.77 10.52; Al -4.01 -3.49 9.62; Al -0.01 3.67 -10.53; Al -0.01 0.09 11.41; Al -0.01 0.97 -11.48; Al 3.98 2.77 10.52; Al 3.98 5.44 9.62; Al 3.98 3.67 -10.54; Al 3.98 0.09 11.42; Al -4.01 0.09 11.42; Al 1.98 -3.49 -11.48; Al -2.01 -3.49 -11.48; Al 3.98 0.97 -11.48; Al -4.01 0.97 -11.48; Al -0.01 -1.69 -12.17; Al -2.01 -4.38 11.42; Al -4.01 -5.26 -10.54; Al 1.98 4.55 11.42; Al -0.01 -2.61 12.28; Al 1.98 1.86 12.28; Al -2.01 1.86 12.28; Al 1.98 2.77 -12.17; Al -2.01 2.77 -12.17; Al -4.01 -6.16 10.52; Al 3.98 -1.69 -12.17; Al -4.01 -1.69 -12.17; Al 3.98 -2.61 12.28; Al -4.01 -2.61 12.28; Al 1.98 -0.79 13.21; Al -2.01 -0.79 13.21; Al 1.98 0.12 -13.44; Al -2.01 0.12 -13.44; Al -0.01 3.67 13.21; Al -0.01 -4.34 -13.44; Al -0.01 0.97 14.16; Al 3.98 3.67 13.22; Al -4.01 -4.34 -13.44; Al 1.98 -3.49 14.16; Al -2.01 -3.49 14.16; Al 3.98 0.97 14.16; Al -4.01 0.97 14.16; Al 3.98 4.59 -13.44; Al -4.01 -5.26 13.22; Al -0.01 -1.69 -14.71; Al 1.98 2.77 -14.71; Al -2.01 2.77 -14.71; Al 3.98 -1.69 -14.71; Al -4.01 -1.69 -14.71"}, "run_times": ["relaxations with the learned potential PET-MAD, which propose the guest's sites, 3 runs (160 to 256 atoms): 331 to 336 s each on 16 vCPUs (AMD EPYC).", "r²SCAN relaxation, 18 runs (160 to 257 atoms): 29 to 252 s each on 8 vCPUs (AMD EPYC, AMD EPYC 9755, Intel Xeon).", "r²SCAN single point, with a search for lower electronic states, in the DFT code (256 atoms): 177 s on 32 vCPUs (Intel Xeon).", "r²SCAN single point, with a search for lower electronic states, in the DFT code (256 atoms): 20 s on one H100.", "PBEsol stresses of the perfect crystal, for its lattice, in the DFT code (1 atoms): 4 s on 16 vCPUs (AMD EPYC).", "PBEsol single point, with a search for lower electronic states, in the DFT code, 2 runs (256 atoms): 13 to 14 s each on one H100.", "RPBE stresses of the perfect crystal, for its lattice, in the DFT code (1 atoms): 4 s on 16 vCPUs (AMD EPYC).", "RPBE single point, with a search for lower electronic states, in the DFT code, 2 runs (256 atoms): 14 to 16 s each on one H100.", "r²SCAN single point, with a search for lower electronic states, in the DFT code, 11 runs (160 to 161 atoms): 133 to 352 s each on 16 vCPUs (AMD EPYC, Intel Xeon).", "PBEsol single point, with a search for lower electronic states, in the DFT code, 3 runs (160 atoms): 83 to 312 s each on 16 vCPUs (AMD EPYC, Intel Xeon, Intel Xeon 6975P-C).", "RPBE single point, with a search for lower electronic states, in the DFT code, 3 runs (160 atoms): 79 to 253 s each on 16 vCPUs (AMD EPYC, AMD EPYC 9755).", "PBEsol single point, with a search for lower electronic states, in the DFT code (160 atoms): 22 s on one H200.", "RPBE single point, with a search for lower electronic states, in the DFT code (160 atoms): 19 s on one H200."]}